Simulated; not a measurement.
{"series": "Ordered monolayers: R = ethyl; bare Au(111); 5.49 molecules per nm²", "what_changes": "the head", "about": "These values are gathered from the members' own records, and the series may have further members that aren't given here. A pair of members is compared in the methods that have both. The methods disagree on it if two put it in opposite orders, each by more than any stated margin, and it's otherwise too close to tell if one is within that margin. Signs are counted likewise. A percentage is null where the mean size is within the margin. Agreement between methods doesn't show that they're right.", "quantities": [{"quantity": "the energy of the equation, per molecule, in eV", "methods_and_checks": ["Plane-wave PAW DFT in VASP 6.6.1, at 0 K with no vibrations. rev-vdW-DF2 relaxed the structures, and r²SCAN+rVV10, optB88-vdW and BEEF-vdW are single points on those. These calculations missed our marks against measured monolayers, as their changes of work function are off by 69 to 87%, mostly too negative, and their energies are unchecked. A second, harder search of 55 random layers found a packing over 0.1 eV lower for 3 of them, by up to 0.3 eV (16%). It moved their changes of work function, which depend strongly on the packing, by about 0.14 eV (12%) on average, and by up to 1.6 eV."], "members": [{"member": "R–COOH → RCOO* + ½ H₂", "rev-vdW-DF2": 0.08, "r²SCAN+rVV10": -0.02, "optB88-vdW": -0.06, "BEEF-vdW": 0.48}, {"member": "R–SH → RS* + ½ H₂", "note": "This layer is overcrowded: in rev-vdW-DF2 that of 4.58 per nm², at -0.68 eV a molecule, is lower even per area.", "rev-vdW-DF2": -0.54, "r²SCAN+rVV10": -0.6, "optB88-vdW": -0.55, "BEEF-vdW": -0.02}], "agreement": {"margin": 0.1, "all methods": {"on_each_member's_sign": {"agree": 0, "disagree": 0, "too_close_to_tell": 2}, "on_each_pair's_order": {"agree": 1, "disagree": 0}}, "r²SCAN+rVV10 against rev-vdW-DF2": {"on_each_member's_sign": {"agree": 1, "disagree": 0, "too_close_to_tell": 1}, "on_each_pair's_order": {"agree": 1, "disagree": 0}, "mean_difference": -0.08, "mean_absolute_difference_as_percent_of_the_mean_size": 25.8, "mean_absolute_difference_in_changes_between_members_as_percent_of_their_mean_size": 6.5}, "optB88-vdW against rev-vdW-DF2": {"on_each_member's_sign": {"agree": 1, "disagree": 0, "too_close_to_tell": 1}, "on_each_pair's_order": {"agree": 1, "disagree": 0}, "mean_difference": -0.075, "mean_absolute_difference_as_percent_of_the_mean_size": 24.2, "mean_absolute_difference_in_changes_between_members_as_percent_of_their_mean_size": 21.0}, "BEEF-vdW against rev-vdW-DF2": {"on_each_member's_sign": {"agree": 0, "disagree": 0, "too_close_to_tell": 2}, "on_each_pair's_order": {"agree": 1, "disagree": 0}, "mean_difference": 0.46, "mean_absolute_difference_as_percent_of_the_mean_size": 148.4, "mean_absolute_difference_in_changes_between_members_as_percent_of_their_mean_size": 19.4}}}, {"quantity": "the change of work function, in eV", "methods_and_checks": ["Plane-wave PAW DFT in VASP 6.6.1, at 0 K with no vibrations. rev-vdW-DF2 relaxed the structures, and r²SCAN+rVV10, optB88-vdW and BEEF-vdW are single points on those. These calculations missed our marks against measured monolayers, as their changes of work function are off by 69 to 87%, mostly too negative, and their energies are unchecked. A second, harder search of 55 random layers found a packing over 0.1 eV lower for 3 of them, by up to 0.3 eV (16%). It moved their changes of work function, which depend strongly on the packing, by about 0.14 eV (12%) on average, and by up to 1.6 eV."], "members": [{"member": "R–COOH → RCOO* + ½ H₂", "rev-vdW-DF2": -0.9, "r²SCAN+rVV10": -0.73, "optB88-vdW": -0.82, "BEEF-vdW": -0.63}, {"member": "R–SH → RS* + ½ H₂", "note": "This layer is overcrowded: in rev-vdW-DF2 that of 4.58 per nm², at -0.68 eV a molecule, is lower even per area.", "rev-vdW-DF2": -1.51, "r²SCAN+rVV10": -1.42, "optB88-vdW": -1.46, "BEEF-vdW": -1.27}], "agreement": {"margin": 0.3, "all methods": {"on_each_member's_sign": {"agree": 2, "disagree": 0}, "on_each_pair's_order": {"agree": 1, "disagree": 0}}, "r²SCAN+rVV10 against rev-vdW-DF2": {"on_each_member's_sign": {"agree": 2, "disagree": 0}, "on_each_pair's_order": {"agree": 1, "disagree": 0}, "mean_difference": 0.13, "mean_absolute_difference_as_percent_of_the_mean_size": 10.8, "mean_absolute_difference_in_changes_between_members_as_percent_of_their_mean_size": 13.1}, "optB88-vdW against rev-vdW-DF2": {"on_each_member's_sign": {"agree": 2, "disagree": 0}, "on_each_pair's_order": {"agree": 1, "disagree": 0}, "mean_difference": 0.065, "mean_absolute_difference_as_percent_of_the_mean_size": 5.4, "mean_absolute_difference_in_changes_between_members_as_percent_of_their_mean_size": 4.9}, "BEEF-vdW against rev-vdW-DF2": {"on_each_member's_sign": {"agree": 2, "disagree": 0}, "on_each_pair's_order": {"agree": 1, "disagree": 0}, "mean_difference": 0.255, "mean_absolute_difference_as_percent_of_the_mean_size": 21.2, "mean_absolute_difference_in_changes_between_members_as_percent_of_their_mean_size": 4.9}}}]}